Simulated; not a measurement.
{"formula": "K2LiTiP2", "space_group": "Ibam", "property": "magnetic ground state among collinear orders", "method": {"name": "r²SCAN", "program": "dft", "known_error": "On insulators without a U in our tests, it told rightly whether a magnet has a net moment or is an antiferromagnet in 124 of 135, missed measured ordered moments by 0.4 μB on average, and gave an order to 9 of 22 that really have none. Its competing phases and elements may have used any of our builds. Put on one zero, their energies agreed within 0.13 meV per atom in nine of ten, but about one magnetic run in fifty ended in another state."}, "notes": ["The moments are spins alone, and a site's is that within a sphere whose radius is about 0.4 of its atom's shortest bond."], "caution": "Some of these results are doubtful; see the notes after them.", "values": {"magnetic_order": "antiferromagnetic", "kind_of_order_is_decided_in_this_method": false, "net_moment_μB_per_formula_unit": 0.0, "site_moments_μB": {"Ti": [0.76, -0.76], "P": [0.04, -0.04]}, "list_of_orders": [{"order": "the ground state's order (spins opposed in none of the Ti–Ti pairs at 3.10 Å, all at 6.29 Å and half at 7.98 Å)", "energy_meV_per_magnetic_atom": -1.0}, {"order": "spins opposed in none of the Ti–Ti pairs at 3.10 Å, none at 6.29 Å and all at 7.98 Å", "energy_meV_per_magnetic_atom": -0.4}, {"order": "parallel spins", "energy_meV_per_magnetic_atom": 0}, {"order": "spins opposed in half of the Ti–Ti pairs at 3.10 Å, all at 6.29 Å and half at 7.98 Å (0.5 μB on Ti)", "energy_meV_per_magnetic_atom": 160}]}, "structure": {"cell": {"a": 6.291, "b": 14.675, "c": 6.199}, "sites": [["K", "8j", 0.2173, 0.1772, 0], ["Li", "4a", 0, 0, 0.25], ["Ti", "4b", 0.5, 0, 0.25], ["P", "8j", 0.2248, 0.4117, 0]], "relaxed_in": "r²SCAN", "starting_structure": "a guess, made by putting other elements into another crystal's structure, and relaxing or resizing it with learned potentials"}, "ground_state": {"method": "r²SCAN", "program": "dft", "energy_above_hull_meV_per_atom": 0}, "notes_on_the_results": {"notes": ["By their coarse meshes of k-points, the list's energies can be several meV off.", "The magnetic order is undecided, since the lowest states are too close to rank with confidence. One of them has a net moment of 1.0 μB per formula unit, and the values are for another. Spins are parallel out to 6.20 Å, and opposed in all of the Ti–Ti pairs at 6.29 Å and in all at 7.01 Å. The spins form alternating (110) layers, 5.8 Å apart.", "This is the lowest state found from nine collinear starts. The list's distances and energies, per Ti, are from rougher runs with fewer k-points, on the structure relaxed from parallel spins. With the full k-points, and relaxed only where that promised a gain, this state lies 0.9 meV per Ti below parallel spins. Relaxing this order promised next to no gain, so its structure is the one to which the parallel start relaxed. The list leaves out further states, from +161 up. In the list, the state at +160 is a metal.", "Without a U, the gap in r²SCAN of a compound with moments on an open d shell can be several times too narrow."]}}